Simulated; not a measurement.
{"series": "Wet etching by OH⁻, with 4 further water molecules: Ga(OH)₂(H₂O) bound to an element of group V", "what_changes": "the group that leaves", "about": "These values are gathered from the members' own records, and the series may have further members that aren't given here. A pair of members is compared in the methods that have both. The methods disagree on it if two put it in opposite orders, each by more than any stated margin, and it's otherwise too close to tell if one is within that margin. Signs are counted likewise. A percentage is null where the mean size is within the margin. Agreement between methods doesn't show that they're right.", "quantities": [{"quantity": "the free-energy barrier at 25 °C, in kJ/mol, as the largest rise from the separate reactants, their complex or an intermediate", "methods_and_checks": ["Each cluster is a free molecule, whose name gives the bond that breaks after a dash, or as atoms 1 and 2 of its SMILES, and one step's rate isn't a film's etch rate. The functionals' values are def2-TZVPD single points by PySCF 2.15.1, in SMD water unless another continuum is named, on B3LYP-D4's structures, which a learned potential proposed, and with B3LYP-D4's vibrations. Any CCSD(T) is Psi4 1.11's DLPNO, with MP2's correction to the basis limit and ωB97M-V's solvation. The separate reactants are the cluster alone, and the etchant with its waters, each at 1 mol/L but for water, which is pure. Every method's barrier is along the path whose top is the lowest found by ωB97M-V, though it may start from a minimum beside that path, and every method's highest free energy is on that same path, which needn't be the lowest by the other methods. These calculations missed their check against measurements. ωB97M-V's barriers are 13 kJ/mol (17%) off on average for molecules in water, and order 49 of 53 clearly different pairs rightly, but its differences are about as far off as the measured ones are large. Against films' etch rates it's 27 kJ/mol (30%) off for Si, Ge and their compounds, and 44 (54%) too low for metals' oxides. It orders only 24 of 35 clear pairs of films rightly, and wrongly makes nitride faster than silica in dilute HF, and Ge slower than Si in H₂O₂.", "A metal starts with at most four neighbours here, fewer than it has in many solids, and so may react far more easily than its film. Its levels include its uptake of water, which is taken to be fast, so they aren't like for like with a nonmetal's. It can take up only the case's own few waters, which it shares with any second metal, so it may still have too few.", "Water's own path also runs in such a bath, so a barrier above water's doesn't mean that this etchant slows the step."], "members": [{"member": "Ga(OH)₂(H₂O)–PH₂", "note": "Hydrolysis. Its record lists a doubt.", "ωB97M-V": 91.2, "PBE0-D3(BJ)": 91.7, "r²SCAN-D4": 90.9, "LC-ωPBE-D3(BJ)": 92.4, "ωB97M-V in C-PCM": 94.4}, {"member": "Ga(OH)₂(H₂O)–AsH₂", "note": "Hydrolysis. Its record lists a doubt.", "ωB97M-V": 82.5, "PBE0-D3(BJ)": 83.1, "r²SCAN-D4": 81.5, "LC-ωPBE-D3(BJ)": 80.8, "ωB97M-V in C-PCM": 82.2}], "agreement": {"margin": 4.0, "all methods": {"on_each_member's_sign": {"agree": 2, "disagree": 0}, "on_each_pair's_order": {"agree": 1, "disagree": 0}}, "PBE0-D3(BJ) against ωB97M-V": {"on_each_member's_sign": {"agree": 2, "disagree": 0}, "on_each_pair's_order": {"agree": 1, "disagree": 0}, "mean_difference": 0.55, "mean_absolute_difference_as_percent_of_the_mean_size": 0.6, "mean_absolute_difference_in_changes_between_members_as_percent_of_their_mean_size": 1.1}, "r²SCAN-D4 against ωB97M-V": {"on_each_member's_sign": {"agree": 2, "disagree": 0}, "on_each_pair's_order": {"agree": 1, "disagree": 0}, "mean_difference": -0.65, "mean_absolute_difference_as_percent_of_the_mean_size": 0.7, "mean_absolute_difference_in_changes_between_members_as_percent_of_their_mean_size": 8.0}, "LC-ωPBE-D3(BJ) against ωB97M-V": {"on_each_member's_sign": {"agree": 2, "disagree": 0}, "on_each_pair's_order": {"agree": 1, "disagree": 0}, "mean_difference": -0.25, "mean_absolute_difference_as_percent_of_the_mean_size": 1.7, "mean_absolute_difference_in_changes_between_members_as_percent_of_their_mean_size": 33.3}, "ωB97M-V in C-PCM against ωB97M-V": {"on_each_member's_sign": {"agree": 2, "disagree": 0}, "on_each_pair's_order": {"agree": 1, "disagree": 0}, "mean_difference": 1.45, "mean_absolute_difference_as_percent_of_the_mean_size": 2.0, "mean_absolute_difference_in_changes_between_members_as_percent_of_their_mean_size": 40.2}}}, {"quantity": "the path's highest free energy above the separate reactants at 25 °C, in kJ/mol", "methods_and_checks": ["Each cluster is a free molecule, whose name gives the bond that breaks after a dash, or as atoms 1 and 2 of its SMILES, and one step's rate isn't a film's etch rate. The functionals' values are def2-TZVPD single points by PySCF 2.15.1, in SMD water unless another continuum is named, on B3LYP-D4's structures, which a learned potential proposed, and with B3LYP-D4's vibrations. Any CCSD(T) is Psi4 1.11's DLPNO, with MP2's correction to the basis limit and ωB97M-V's solvation. The separate reactants are the cluster alone, and the etchant with its waters, each at 1 mol/L but for water, which is pure. Every method's barrier is along the path whose top is the lowest found by ωB97M-V, though it may start from a minimum beside that path, and every method's highest free energy is on that same path, which needn't be the lowest by the other methods. These calculations missed their check against measurements. ωB97M-V's barriers are 13 kJ/mol (17%) off on average for molecules in water, and order 49 of 53 clearly different pairs rightly, but its differences are about as far off as the measured ones are large. Against films' etch rates it's 27 kJ/mol (30%) off for Si, Ge and their compounds, and 44 (54%) too low for metals' oxides. It orders only 24 of 35 clear pairs of films rightly, and wrongly makes nitride faster than silica in dilute HF, and Ge slower than Si in H₂O₂.", "A metal starts with at most four neighbours here, fewer than it has in many solids, and so may react far more easily than its film. Its levels include its uptake of water, which is taken to be fast, so they aren't like for like with a nonmetal's. It can take up only the case's own few waters, which it shares with any second metal, so it may still have too few.", "Water's own path also runs in such a bath, so a barrier above water's doesn't mean that this etchant slows the step."], "members": [{"member": "Ga(OH)₂(H₂O)–PH₂", "ωB97M-V": 42.3, "PBE0-D3(BJ)": 38.3, "r²SCAN-D4": 35.3, "LC-ωPBE-D3(BJ)": 48.3, "ωB97M-V in C-PCM": 22.6}, {"member": "Ga(OH)₂(H₂O)–AsH₂", "ωB97M-V": 38.4, "PBE0-D3(BJ)": 33.4, "r²SCAN-D4": 29.6, "LC-ωPBE-D3(BJ)": 40.4, "ωB97M-V in C-PCM": 13.2}], "agreement": {"margin": 4.0, "all methods": {"on_each_member's_sign": {"agree": 2, "disagree": 0}, "on_each_pair's_order": {"agree": 0, "disagree": 0, "too_close_to_tell": 1}}, "PBE0-D3(BJ) against ωB97M-V": {"on_each_member's_sign": {"agree": 2, "disagree": 0}, "on_each_pair's_order": {"agree": 0, "disagree": 0, "too_close_to_tell": 1}, "mean_difference": -4.5, "mean_absolute_difference_as_percent_of_the_mean_size": 11.2, "mean_absolute_difference_in_changes_between_members_as_percent_of_their_mean_size": null}, "r²SCAN-D4 against ωB97M-V": {"on_each_member's_sign": {"agree": 2, "disagree": 0}, "on_each_pair's_order": {"agree": 0, "disagree": 0, "too_close_to_tell": 1}, "mean_difference": -7.9, "mean_absolute_difference_as_percent_of_the_mean_size": 19.6, "mean_absolute_difference_in_changes_between_members_as_percent_of_their_mean_size": null}, "LC-ωPBE-D3(BJ) against ωB97M-V": {"on_each_member's_sign": {"agree": 2, "disagree": 0}, "on_each_pair's_order": {"agree": 0, "disagree": 0, "too_close_to_tell": 1}, "mean_difference": 4.0, "mean_absolute_difference_as_percent_of_the_mean_size": 9.9, "mean_absolute_difference_in_changes_between_members_as_percent_of_their_mean_size": null}, "ωB97M-V in C-PCM against ωB97M-V": {"on_each_member's_sign": {"agree": 2, "disagree": 0}, "on_each_pair's_order": {"agree": 0, "disagree": 0, "too_close_to_tell": 1}, "mean_difference": -22.4, "mean_absolute_difference_as_percent_of_the_mean_size": 55.6, "mean_absolute_difference_in_changes_between_members_as_percent_of_their_mean_size": null}}}]}